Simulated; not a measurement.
{"material": "P-43m Cu₃VSe₄(110) on R-3m Ba₃V₂O₈(01-12)", "family": "junctions of semiconductors and insulators", "design": {"substrate": "Ba3V2O8", "film": "Cu3VSe4", "fit": 1}, "method": "One abrupt interface between two stoichiometric slabs in vacuum, at 0 K, with the film strained to the substrate. Indices are on the axes of each space group's standard setting. Each crystal was relaxed beforehand in r²SCAN+rVV10 in VASP. The learned potential PET-MAD ranked its faces and endings, and with D3 chose the arrangement, and but for magnetic metals and some other magnets set the film's thinning and inner displacements and each slab's far face, which DFT holds as they are. r²SCAN+rVV10 in our DFT code (PAW, 480 eV, dipole correction) relaxed up to 6 Å on each side of the interface, and the same atoms of each slab alone, for up to three pairs of endings. The values are those of the pair with the highest work of separation less the cost of its two cuts, which is the potential's less what the bare slabs gain in DFT. That pair's bare film is then compared, by its shape, with a table, made once beforehand, of the substrates that this library's calculations relaxed for the same cut of its face. Here the most like of them lies clearly above the lowest in a cell that tiles this one, of those with no more paired anions. So the film is also started from that lowest slab, strained to fit, and relaxed and run in the same way as the search's. It ends 0.15 J/m² lower, so the work of separation, the film's bare levels and the dipole are that film's. The field that carries the film's band edges to the interface in the joined cell is still fitted with the search's own film. Band edges are those of the unstrained bulk crystals in HSE06, plus any spin–orbit shift, lined up by the atoms' potentials in each slab's middle, and followed to the interface along any field there. The spin–orbit shifts of Ba₃V₂O₈ and Cu₃VSe₄ are from r²SCAN in VASP.", "check_against_measurements": {"summary": "The valence offsets were compared with published measurements on 103 pairs, whatever face was measured, and the conduction offsets on 40, many of them derived from measured gaps. They were 0.91 and 0.93 eV off (root mean square). Half of the valence offsets were within 0.38 eV, but 19 missed by over 1 eV, and the worst by 3.9 eV. Sorted afterwards, those with a face that is said to be made neutral by a partly filled plane, or with a warning of a field, did no better than predicting no change, and those with a gap of over 6 eV were about 1.2 eV off. The work and the dipole are unchecked. About a fifth of the library was added after this comparison: most of its magnets, ordered alloys and semimetals, every crystal of over 24 atoms, and those with Pr, Nd or a noble gas.", "properties": {"valence offset": {"bar": "missed, with a mean error in a change of 0.92 eV, against a bar of 0.35 and 1.76 for predicting no change", "least_change_taken_as_resolved": "0.95 eV"}, "conduction offset": {"bar": "missed, with a mean error in a change of 0.70 eV, against a bar of 0.35 and 1.42 for predicting no change", "least_change_taken_as_resolved": "0.95 eV"}}}, "known_limit": "Our DFT code often warns that a k-mesh, which is shifted off Γ, lacks the crystal's symmetry. For 107 bulk crystals with that warning, the HSE06 gaps were within 0.1 eV of VASP's. Its effect on the slabs is untested.", "warnings": ["Nothing tests how far the two crystals would react in time, or whether this interface could be grown. Other faces, endings or oxygen contents can give very different values."], "caution": "Some of these results are doubtful; see the notes after them.", "substrate": {"formula": "Ba3V2O8", "space_group": "R-3m", "lattice_lengths_A": [5.751, 5.751, 21.286], "face": "(01-12)", "cells_in_the_ending": 1, "outer_planes_before_relaxing": "BaO, O at 0.5 Å, V at 1.2 Å, BaO₄ at 2.1 Å", "on_the_relaxed_bare_face": "each element's outermost atom lies at a depth of 0.0 Å for O, 0.5 Å for Ba and 1.3 Å for V", "hse06_gap_eV": 5.34, "r2scan_rvv10_gap_without_spin_orbit_coupling_eV": 4.16, "spin_orbit_coupling_included": true, "bare_ionisation_energy_eV": 6.83, "bare_electron_affinity_eV": 1.49}, "film": {"formula": "Cu3VSe4", "space_group": "P-43m", "lattice_lengths_A": [5.546, 5.546, 5.546], "face": "(110)", "cells_in_the_ending": 1, "outer_planes_before_relaxing": "CuSe, CuVSe₂ at 2.0 Å (the cut goes through a plane of Cu₂Se₂, and leaves it partly filled, with CuSe)", "on_the_relaxed_bare_face": "each element's outermost atom lies at a depth of 0.0 Å for Se, 1.8 Å for V and 1.8 Å for Cu", "note": "The lattice lengths are the unstrained crystal's, and the bare levels the strained film's.", "hse06_gap_eV": 1.7, "r2scan_rvv10_gap_without_spin_orbit_coupling_eV": 0.99, "spin_orbit_coupling_included": true, "bare_ionisation_energy_eV": 6.68, "bare_electron_affinity_eV": 4.98}, "fit": "1 cell of Cu₃VSe₄(110) on 1 of Ba₃V₂O₈(01-12), with [001] along [2-1-10], in 45.0 Å² and 100 atoms; the film is strained by +3.7% and −0.1% in the plane and −1.0% along its normal", "values": {"valence_offset_eV": 2.45, "conduction_offset_eV": -1.19, "work_of_separation_J_per_m2": 0.79, "shortest_distance_across_A": 1.84, "interface_dipole_eV": 2.3, "alignment": "straddling (type I), with the lower conduction edge in Cu₃VSe₄ and the higher valence edge in Cu₃VSe₄"}, "standard_errors": {}, "definitions": {"valence_offset_eV": "The film's valence edge less the substrate's.", "conduction_offset_eV": "The film's conduction edge less the substrate's.", "work_of_separation_J_per_m2": "The energy to part the interface into two relaxed slabs, with the film still strained.", "shortest_distance_across_A": "The shortest distance between an atom of the substrate and one of the film.", "interface_dipole_eV": "How far joining raises the film's levels against the substrate's, from where a common vacuum level puts them."}, "search": ["the learned potential PET-MAD, with D3's dispersion, relaxed 32 placings, and has a work of separation of 0.96 J/m² for this one, against its own bare slabs", "Ba₃V₂O₈ ends, before relaxing and in one cell of its face, in BaO, O at 0.5 Å, V at 1.2 Å, BaO₄ at 2.1 Å", "Cu₃VSe₄ ends, before relaxing and in one cell of its face, in CuSe, CuVSe₂ at 2.0 Å (the cut goes through a plane of Cu₂Se₂, and leaves it partly filled, with CuSe)"], "other_endings": [], "bonding": "shortest distance across 1.84 Å (Cu–O, the film's atom first); contacts within 1.17 times their covalent radii and 0.7 Å of both atoms' shortest: Cu–O 2.2 per nm² at 1.84 Å, Se–Ba 4.4 per nm² at 3.32–3.58 Å", "structure": {"cell_A": [[5.751, 0.0, 0.0], [0.0, 7.834, 0.0], [0.0, 0.0, 56.0]], "symbols": "O Ba O V O O Ba O O V O Ba O O Ba O V O O Ba O O V O Ba O O Ba O V O O Ba O O V O Ba O O Ba O V O O Ba O O V O Ba O Cu Se Cu V Se Se Se Cu Cu Se Cu V Se Se Se Cu Cu Se Cu V Se Se Se Cu Cu Se Cu V Se Se Se Cu Cu Se Cu V Se Se Se Cu Cu Se Cu V Se Se Se Cu", "substrate_atoms": 52, "positions_from_the_learned_potential_A": [[5.74, 6.18, 6.89], [2.87, 5.49, 7.46], [5.72, 1.03, 7.7], [5.74, 7.28, 8.18], [1.46, 3.85, 8.99], [4.29, 3.85, 9.0], [2.88, 1.53, 9.22], [4.3, 7.01, 9.15], [1.45, 7.02, 9.13], [0.0, 3.64, 9.87], [0.0, 2.11, 10.63], [2.88, 5.39, 10.98], [5.75, 4.82, 11.12], [2.87, 0.28, 11.55], [0.0, 7.56, 11.71], [2.88, 3.01, 12.05], [2.88, 1.48, 12.77], [4.27, 5.93, 13.47], [1.48, 5.93, 13.47], [0.0, 3.61, 13.61], [1.48, 1.3, 13.75], [4.27, 1.3, 13.75], [2.88, 5.74, 14.44], [2.88, 4.2, 15.17], [5.75, 7.49, 15.46], [2.88, 6.95, 15.66], [0.0, 2.38, 16.07], [2.88, 1.84, 16.27], [0.0, 5.14, 16.56], [0.0, 3.59, 17.28], [1.4, 0.2, 17.98], [4.35, 0.2, 17.98], [2.88, 5.72, 18.12], [4.35, 3.41, 18.26], [1.4, 3.41, 18.26], [0.0, 0.02, 18.96], [5.75, 6.33, 19.7], [2.87, 1.78, 20.0], [0.01, 1.23, 20.17], [2.84, 4.52, 20.6], [5.75, 3.95, 20.78], [2.92, 7.24, 21.16], [2.86, 5.68, 21.86], [4.24, 2.4, 22.45], [1.42, 2.19, 22.75], [5.62, 7.76, 22.48], [1.39, 5.47, 22.72], [4.3, 5.43, 22.75], [2.95, 2.08, 23.54], [3.29, 0.46, 24.09], [5.73, 3.95, 24.43], [3.01, 3.18, 24.8], [5.08, 4.84, 48.66], [0.44, 2.89, 49.11], [1.92, 2.82, 47.21], [4.79, 2.8, 47.21], [3.37, 4.77, 47.14], [3.45, 0.95, 47.29], [0.42, 2.78, 45.31], [4.76, 0.84, 45.29], [4.83, 4.76, 45.25], [0.44, 6.74, 45.22], [1.92, 6.74, 43.32], [4.8, 6.73, 43.32], [3.41, 0.79, 43.32], [3.41, 4.84, 43.32], [0.44, 6.73, 41.42], [4.81, 4.78, 41.38], [4.81, 0.86, 41.38], [0.44, 2.82, 41.34], [1.92, 2.82, 39.44], [4.8, 2.82, 39.44], [3.41, 4.71, 39.44], [3.41, 0.93, 39.44], [0.44, 2.82, 37.54], [4.81, 0.86, 37.5], [4.81, 4.78, 37.5], [0.44, 6.73, 37.46], [1.92, 6.74, 35.56], [4.8, 6.73, 35.56], [3.41, 0.79, 35.56], [3.41, 4.84, 35.56], [0.44, 6.73, 33.66], [4.81, 4.78, 33.62], [4.81, 0.86, 33.61], [0.44, 2.82, 33.57], [1.92, 2.82, 31.67], [4.8, 2.82, 31.67], [3.41, 4.71, 31.67], [3.41, 0.93, 31.68], [0.44, 2.81, 29.78], [4.86, 0.82, 29.78], [4.77, 4.76, 29.7], [0.46, 6.68, 29.71], [1.96, 6.72, 27.82], [4.82, 6.73, 27.82], [3.41, 0.79, 27.87], [3.51, 4.85, 27.67], [0.44, 6.88, 25.92], [4.09, 0.15, 25.72]], "relaxed_positions_A": [[5.74, 6.18, 6.89], [2.87, 5.49, 7.46], [5.72, 1.03, 7.7], [5.74, 7.28, 8.18], [1.46, 3.85, 8.99], [4.29, 3.85, 9.0], [2.88, 1.53, 9.22], [4.3, 7.01, 9.15], [1.45, 7.02, 9.13], [0.0, 3.64, 9.87], [0.0, 2.11, 10.63], [2.88, 5.39, 10.98], [5.75, 4.82, 11.12], [2.87, 0.28, 11.55], [0.0, 7.56, 11.71], [2.88, 3.01, 12.05], [2.88, 1.48, 12.77], [4.27, 5.93, 13.47], [1.48, 5.93, 13.47], [0.0, 3.61, 13.61], [1.48, 1.3, 13.75], [4.27, 1.3, 13.75], [2.88, 5.74, 14.44], [2.88, 4.2, 15.17], [5.75, 7.49, 15.46], [2.88, 6.95, 15.66], [0.0, 2.38, 16.07], [2.88, 1.84, 16.27], [0.0, 5.14, 16.56], [0.0, 3.59, 17.28], [1.4, 0.2, 17.98], [4.35, 0.2, 17.98], [2.88, 5.72, 18.12], [4.35, 3.41, 18.26], [1.4, 3.41, 18.26], [0.0, 0.02, 18.96], [5.74, 6.33, 19.7], [2.87, 1.77, 20.0], [0.01, 1.23, 20.17], [2.84, 4.5, 20.6], [5.75, 3.96, 20.79], [2.92, 7.22, 21.16], [2.85, 5.67, 21.87], [4.25, 2.4, 22.44], [1.43, 2.2, 22.71], [5.63, 7.75, 22.48], [1.38, 5.46, 22.72], [4.3, 5.42, 22.75], [2.95, 2.08, 23.52], [3.28, 0.47, 24.08], [5.74, 3.94, 24.46], [3.0, 3.2, 24.76], [5.1, 4.83, 48.63], [0.45, 2.88, 49.07], [1.93, 2.81, 47.18], [4.8, 2.79, 47.17], [3.38, 4.76, 47.11], [3.47, 0.94, 47.25], [0.44, 2.77, 45.28], [4.78, 0.83, 45.26], [4.85, 4.76, 45.21], [0.45, 6.73, 45.18], [1.94, 6.73, 43.29], [4.82, 6.73, 43.29], [3.43, 0.78, 43.29], [3.42, 4.84, 43.29], [0.46, 6.73, 41.39], [4.82, 4.77, 41.35], [4.82, 0.85, 41.34], [0.46, 2.81, 41.3], [1.94, 2.81, 39.4], [4.82, 2.81, 39.4], [3.43, 4.7, 39.4], [3.42, 0.92, 39.4], [0.46, 2.81, 37.51], [4.82, 0.85, 37.46], [4.82, 4.77, 37.46], [0.46, 6.73, 37.42], [1.94, 6.73, 35.52], [4.82, 6.73, 35.52], [3.43, 0.78, 35.52], [3.42, 4.84, 35.52], [0.46, 6.73, 33.62], [4.82, 4.77, 33.58], [4.82, 0.85, 33.58], [0.46, 2.81, 33.54], [1.94, 2.81, 31.64], [4.82, 2.81, 31.64], [3.43, 4.7, 31.64], [3.42, 0.92, 31.64], [0.46, 2.81, 29.74], [4.86, 0.83, 29.74], [4.81, 4.76, 29.69], [0.47, 6.7, 29.71], [1.97, 6.69, 27.83], [4.83, 6.74, 27.81], [3.39, 0.78, 27.84], [3.53, 4.84, 27.67], [0.45, 6.89, 25.91], [4.1, 0.16, 25.7]], "largest_force_eV_per_A": 0.055}, "notes_on_the_results": {"warnings": ["Cu₃VSe₄'s bare levels, and so the dipole, are those of its partly filled plane, and may be far from a real surface's. So may the line-up, where the crystals hardly bond.", "Alone, the slab of Cu₃VSe₄ has rearranged, moving an atom of Cu by 4.0 Å. Its bare levels are that slab's, and the work is measured against it.", "The joined cell is the search's own, and wasn't started again from the lower bare film, so it may not be the lowest. A lower one would have a higher work, and could have another line-up and dipole.", "The comparison with measurements had each search's own bare slabs and joined cell, so it doesn't test a work that is found this way."]}, "run_times": ["structure search with the learned potential PET-MAD and D3 (100 atoms): 234 s on 16 vCPUs (AMD EPYC).", "r²SCAN+rVV10 potentials and edges of a bulk crystal in our DFT code, 2 runs (8 to 13 atoms): 6 s each on 16 vCPUs (AMD EPYC, Intel Xeon).", "HSE06 band edges of a bulk crystal in our DFT code, 2 runs (8 to 13 atoms): 11 to 21 s each on 16 vCPUs (AMD EPYC, Intel Xeon).", "r²SCAN+rVV10 relaxation of a slab in our DFT code, 3 runs (48 to 100 atoms): 50 to 710 s each on 16 vCPUs (Intel Xeon).", "r²SCAN+rVV10 single point of a slab in our DFT code, 3 runs (48 to 100 atoms): 51 to 228 s each on 16 vCPUs (Intel Xeon).", "r²SCAN+rVV10 relaxation of the film that starts from the table's slab in our DFT code (48 atoms): 90 s on 16 vCPUs (Intel Xeon).", "r²SCAN+rVV10 single point of the film that starts from the table's slab in our DFT code (48 atoms): 100 s on 16 vCPUs (Intel Xeon).", "HSE06 band edges of Ba₃V₂O₈, at listed points and over the zone, in our DFT code (13 atoms): 22 s on 16 vCPUs (AMD EPYC).", "HSE06 band edges of Cu₃VSe₄, at listed points and over the zone, in our DFT code (8 atoms): 19 s on 16 vCPUs (AMD EPYC)."]}